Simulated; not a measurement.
{"formula": "Cs2RbIn9", "space_group": "I-4m2", "property": "effective masses", "method": {"name": "r²SCAN without spin–orbit coupling or phonons, as the bare bands' conductivity masses, averaged over each edge's carriers at 300 K", "program": "The DFT code and BoltzTraP2 26.3.1", "known_error": "In our tests against HSE06 with spin–orbit coupling, r²SCAN's mean masses were 8% off for the electrons of 12 semiconductors and 13% off for the holes of nine, which were mostly too light."}, "notes": ["A carrier's mass is the harmonic mean over directions.", "The distance to the next band is the least at one k-point, among the states within 0.1 eV of the edge.", "Spin–orbit coupling on its heavy atoms can change the masses markedly.", "Coordinates of k are in the reciprocal axes of the conventional cell."], "caution": "The crystal's structure or ground state is in some doubt; see the notes after the results.", "values": {"electron_mass_mₑ": 0.13, "electron_masses_by_direction_mₑ": {"in the ab plane": 0.096, "along c": 0.36}, "electron_density_of_states_mass_mₑ": 0.32, "effective_density_of_conduction_states_at_300_K_per_cm3": 4.6e+18, "conduction_bottom_at": "near k = (0.37, 0.37, 1)", "distance_to_the_next_conduction_band_eV": 0.39, "hole_mass_mₑ": 0.21, "hole_masses_by_direction_mₑ": {"in the ab plane": 0.15, "along c": 1.1}, "hole_density_of_states_mass_mₑ": 1.5, "effective_density_of_valence_states_at_300_K_per_cm3": 4.4e+19, "valence_top_at": "near k = (0.37, 0.38, 0)", "distance_to_the_next_valence_band_eV": 0.34}, "structure": {"cell": {"a": 7.134, "c": 16.744}, "sites": [["Cs", "4e", 0, 0, 0.1231], ["Rb", "2c", 0, 0.5, 0.25], ["In", "2d", 0, 0.5, 0.75], ["In", "8i", 0.1958, 0, 0.3581], ["In", "8i", 0.2938, 0, 0.5296]], "relaxed_in": "r²SCAN", "starting_structure": "a guess, made by putting other elements into another crystal's structure, and relaxing or resizing it with learned potentials"}, "ground_state": {"method": "r²SCAN", "program": "dft", "energy_above_hull_meV_per_atom": 2, "magnetic_order": "none"}, "notes_on_the_results": {"notes": ["The remaining notes are on the crystal's structure and ground state.", "In r²SCAN, a gap as narrow as this crystal's is often half the real one, or less."]}, "run_times": {"this_property": ["r²SCAN single point with band energies, 2 runs (12 atoms, 75 k-points): 26 s (bands at 2 k-points) and 38 s (bands at 20 k-points) on 4 vCPUs (Intel Xeon).", "r²SCAN single point with band energies, 5 runs (12 atoms, 75 k-points): from 31 s (bands at 251 k-points) to 55 s (bands at 320 k-points) on 16 vCPUs (Intel Xeon), summing to 3.9 min.", "BoltzTraP2, band interpolation and Boltzmann transport (12 atoms, 4 bands, 617 irreducible k-points): 12 s on 4 vCPUs (AMD EPYC).", "Together these used 67 vCPU-minutes."]}}